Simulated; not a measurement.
{"formula": "Y2MnRh3", "space_group": "R-3m", "property": "Bader charges", "method": {"name": "r²SCAN, with Bader's analysis of the density", "program": "our DFT code", "known_error": "In our tests on over 100 crystals, our DFT code's and VASP's mean charges of an element differed by 0.01 e in the median, and by about 0.3 e at most, in perchlorates, where our DFT code's match a calculation with all the electrons."}, "notes": ["A Bader charge is not an oxidation state: in a salt it's usually smaller, and in an alloy it also counts how the atoms share the space.", "Our own script averages the atoms' charges, and gives any maximum of the density on a bond between two like atoms of a non-metal or metalloid to those atoms.", "Electrons between the atoms, as in an electride, count as an atom's unless the density has a maximum there.", "The remaining notes are on the crystal's structure and ground state.", "r²SCAN can give a metal moments that are too large, or that the real one lacks, and can choose the wrong order."], "caution": "The crystal's structure or ground state is in some doubt; see the notes after the results.", "structure": {"cell": {"a": 5.529, "c": 12.098}, "sites": [["Y", "6c", 0, 0, 0.371], ["Mn", "3a", 0, 0, 0], ["Rh", "9d", 0.5, 0, 0.5]], "relaxed_in": "r²SCAN", "starting_structure": "a guess, made by putting other elements into another crystal's structure, and relaxing or resizing it with learned potentials"}, "values": {"mean_charges_e": {"Y": 1.6, "Mn": 0.38, "Rh": -1.19}, "mean_basin_volumes_Å3": {"Y": 14.9, "Mn": 13.3, "Rh": 21.2}}, "ground_state": {"method": "r²SCAN", "program": "our DFT code", "energy_above_hull_meV_per_atom": 0, "magnetic_order": "antiferromagnetic"}, "notes_on_the_results": {"notes": ["The remaining notes are on the crystal's structure and ground state.", "In its magnetic order, a distortion strains the crystal by up to 0.4%, which is averaged out in the structure that is given."]}, "run_times": {"this_property": ["Our DFT code, r²SCAN single point with Bader charges (12 atoms, 512 k-points, spin-polarised): 69 s on 16 vCPUs (AMD EPYC)."]}}